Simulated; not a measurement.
{"series": "Wet etching by F⁻, with 4 further water molecules: SiF₃ bound to N", "what_changes": "the group that leaves", "about": "These values are gathered from the members' own records, and the series may have further members that aren't given here. A pair of members is compared in the methods that have both. The methods disagree on it if two put it in opposite orders, each by more than any stated margin, and it's otherwise too close to tell if one is within that margin. Signs are counted likewise. A percentage is null where the mean size is within the margin. Agreement between methods doesn't show that they're right.", "quantities": [{"quantity": "the free-energy barrier at 25 °C, in kJ/mol, as the largest rise from the separate reactants, their complex or an intermediate", "methods_and_checks": ["Each cluster is a free molecule, whose name gives the bond that breaks after a dash, or as atoms 1 and 2 of its SMILES, and one step's rate isn't a film's etch rate. The functionals' values are def2-TZVPD single points by PySCF 2.15.1, in SMD water unless another continuum is named, on B3LYP-D4's structures, which a learned potential proposed, and with B3LYP-D4's vibrations. Any CCSD(T) is Psi4 1.11's DLPNO, with MP2's correction to the basis limit and ωB97M-V's solvation. The separate reactants are the cluster alone, and the etchant with its waters, each at 1 mol/L but for water, which is pure. Every method's barrier is along the path whose top is the lowest found by ωB97M-V, though it may start from a minimum beside that path, and every method's highest free energy is on that same path, which needn't be the lowest by the other methods. These calculations missed their check against measurements. ωB97M-V's barriers are 13 kJ/mol (17%) off on average for molecules in water, and order 49 of 53 clearly different pairs rightly, but its differences are about as far off as the measured ones are large. Against films' etch rates it's 27 kJ/mol (30%) off for Si, Ge and their compounds, and 44 (54%) too low for metals' oxides. It orders only 24 of 35 clear pairs of films rightly, and wrongly makes nitride faster than silica in dilute HF, and Ge slower than Si in H₂O₂."], "members": [{"member": "SiF₃–NHSiH₃", "note": "Associative.", "ωB97M-V": 45.8, "PBE0-D3(BJ)": 40.5, "r²SCAN-D4": 34.9, "LC-ωPBE-D3(BJ)": 42.8, "CCSD(T)": 52.5, "ωB97M-V in C-PCM": 41.0}, {"member": "SiF₃–N(SiH₃)₂", "note": "Associative.", "ωB97M-V": 54.9, "PBE0-D3(BJ)": 51.9, "r²SCAN-D4": 45.5, "LC-ωPBE-D3(BJ)": 55.4, "ωB97M-V in C-PCM": 58.6}], "agreement": {"margin": 4.0, "all methods": {"on_each_member's_sign": {"agree": 2, "disagree": 0}, "on_each_pair's_order": {"agree": 1, "disagree": 0}}, "PBE0-D3(BJ) against ωB97M-V": {"on_each_member's_sign": {"agree": 2, "disagree": 0}, "on_each_pair's_order": {"agree": 1, "disagree": 0}, "mean_difference": -4.15, "mean_absolute_difference_as_percent_of_the_mean_size": 8.2, "mean_absolute_difference_in_changes_between_members_as_percent_of_their_mean_size": 25.3}, "r²SCAN-D4 against ωB97M-V": {"on_each_member's_sign": {"agree": 2, "disagree": 0}, "on_each_pair's_order": {"agree": 1, "disagree": 0}, "mean_difference": -10.1, "mean_absolute_difference_as_percent_of_the_mean_size": 20.2, "mean_absolute_difference_in_changes_between_members_as_percent_of_their_mean_size": 16.5}, "LC-ωPBE-D3(BJ) against ωB97M-V": {"on_each_member's_sign": {"agree": 2, "disagree": 0}, "on_each_pair's_order": {"agree": 1, "disagree": 0}, "mean_difference": -1.25, "mean_absolute_difference_as_percent_of_the_mean_size": 3.5, "mean_absolute_difference_in_changes_between_members_as_percent_of_their_mean_size": 38.5}, "ωB97M-V in C-PCM against ωB97M-V": {"on_each_member's_sign": {"agree": 2, "disagree": 0}, "on_each_pair's_order": {"agree": 1, "disagree": 0}, "mean_difference": -0.55, "mean_absolute_difference_as_percent_of_the_mean_size": 8.4, "mean_absolute_difference_in_changes_between_members_as_percent_of_their_mean_size": 93.4}}}, {"quantity": "the path's highest free energy above the separate reactants at 25 °C, in kJ/mol", "methods_and_checks": ["Each cluster is a free molecule, whose name gives the bond that breaks after a dash, or as atoms 1 and 2 of its SMILES, and one step's rate isn't a film's etch rate. The functionals' values are def2-TZVPD single points by PySCF 2.15.1, in SMD water unless another continuum is named, on B3LYP-D4's structures, which a learned potential proposed, and with B3LYP-D4's vibrations. Any CCSD(T) is Psi4 1.11's DLPNO, with MP2's correction to the basis limit and ωB97M-V's solvation. The separate reactants are the cluster alone, and the etchant with its waters, each at 1 mol/L but for water, which is pure. Every method's barrier is along the path whose top is the lowest found by ωB97M-V, though it may start from a minimum beside that path, and every method's highest free energy is on that same path, which needn't be the lowest by the other methods. These calculations missed their check against measurements. ωB97M-V's barriers are 13 kJ/mol (17%) off on average for molecules in water, and order 49 of 53 clearly different pairs rightly, but its differences are about as far off as the measured ones are large. Against films' etch rates it's 27 kJ/mol (30%) off for Si, Ge and their compounds, and 44 (54%) too low for metals' oxides. It orders only 24 of 35 clear pairs of films rightly, and wrongly makes nitride faster than silica in dilute HF, and Ge slower than Si in H₂O₂."], "members": [{"member": "SiF₃–NHSiH₃", "ωB97M-V": 39.2, "PBE0-D3(BJ)": 39.2, "r²SCAN-D4": 33.5, "LC-ωPBE-D3(BJ)": 42.8, "CCSD(T)": 43.5, "ωB97M-V in C-PCM": 38.9}, {"member": "SiF₃–N(SiH₃)₂", "ωB97M-V": 47.9, "PBE0-D3(BJ)": 51.9, "r²SCAN-D4": 45.5, "LC-ωPBE-D3(BJ)": 55.4, "ωB97M-V in C-PCM": 48.9}], "agreement": {"margin": 4.0, "all methods": {"on_each_member's_sign": {"agree": 2, "disagree": 0}, "on_each_pair's_order": {"agree": 1, "disagree": 0}}, "PBE0-D3(BJ) against ωB97M-V": {"on_each_member's_sign": {"agree": 2, "disagree": 0}, "on_each_pair's_order": {"agree": 1, "disagree": 0}, "mean_difference": 2.0, "mean_absolute_difference_as_percent_of_the_mean_size": 4.6, "mean_absolute_difference_in_changes_between_members_as_percent_of_their_mean_size": 46.0}, "r²SCAN-D4 against ωB97M-V": {"on_each_member's_sign": {"agree": 2, "disagree": 0}, "on_each_pair's_order": {"agree": 1, "disagree": 0}, "mean_difference": -4.05, "mean_absolute_difference_as_percent_of_the_mean_size": 9.3, "mean_absolute_difference_in_changes_between_members_as_percent_of_their_mean_size": 37.9}, "LC-ωPBE-D3(BJ) against ωB97M-V": {"on_each_member's_sign": {"agree": 2, "disagree": 0}, "on_each_pair's_order": {"agree": 1, "disagree": 0}, "mean_difference": 5.55, "mean_absolute_difference_as_percent_of_the_mean_size": 12.7, "mean_absolute_difference_in_changes_between_members_as_percent_of_their_mean_size": 44.8}, "ωB97M-V in C-PCM against ωB97M-V": {"on_each_member's_sign": {"agree": 2, "disagree": 0}, "on_each_pair's_order": {"agree": 1, "disagree": 0}, "mean_difference": 0.35, "mean_absolute_difference_as_percent_of_the_mean_size": 1.5, "mean_absolute_difference_in_changes_between_members_as_percent_of_their_mean_size": 14.9}}}]}